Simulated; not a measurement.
{"material": "Cmcm ZrSi₂(001) on R-3c TeO₃(11-20)", "family": "metals on semiconductors and insulators", "design": {"substrate": "TeO3", "film": "ZrSi2", "fit": 1}, "method": "One abrupt interface between two stoichiometric slabs in vacuum, at 0 K, with the film strained to the substrate. Indices are on the axes of each space group's standard setting. Each crystal was relaxed beforehand in r²SCAN+rVV10 in VASP. The learned potential PET-MAD ranked its faces and endings, and with D3 chose the arrangement, and but for magnetic metals and some other magnets set the film's thinning and inner displacements and each slab's far face, which DFT holds as they are. r²SCAN+rVV10 in our DFT code (PAW, 480 eV, dipole correction) relaxed up to 6 Å on each side of the interface, and the same atoms of each slab alone, for up to three pairs of endings. The values are those of the pair with the highest work of separation less the cost of its two cuts, which is the potential's less what the bare slabs gain in DFT. Band edges are those of the unstrained bulk crystals in HSE06, plus any spin–orbit shift from r²SCAN in VASP, lined up by the atoms' potentials in each slab's middle, and followed to the interface along any field there.", "check_against_measurements": {"summary": "The barriers were compared with published measurements on 249 pairs, whatever face was measured and with a pair's two barriers related by its measured gap, and were 0.45 eV off for electrons and 0.53 for holes (root mean square), with the largest misses on wide gaps. Their differences between two substrates under one metal beat predicting none, though for electrons only narrowly without the gaps of over 5 eV, but those between two metals on one substrate didn't: they were 0.44 eV off against 0.38, though 70% of those measured at 0.2 eV or more had the right sign. The works were compared with those of 62 pairs, mostly from liquid drops on ceramics or glass and then raised by 28% (the median by which the solid metals' calculated surface energies exceed their liquids' measured surface tensions), and were 0.76 J/m² too high on average, most of all on nitrides, SiC and diamond, and their differences were worse than predicting none (1.04 against 0.54 J/m²). The dipole is unchecked. Where two metals' barriers were calculated to differ by 0.65 eV or more, the measured difference was typically a third of that, so a ranking of metals is the calculation's, and may not hold in real contacts. The 25 electron barriers that were calculated at 0.6 eV or less, with 1.5 eV or more for holes, were 0.5 eV too low on average. About a fifth of the library was added after this comparison: most of its magnets, ordered alloys and semimetals, every crystal of over 24 atoms, and those with Pr, Nd or a noble gas. Eleven electron barriers with those metals, seven of them Cr's, were then 0.77 eV off, or 0.43 without Cr on BN, which was 2.2 eV too low. Three more were stopped unfinished.", "properties": {"electron barrier": {"bar": "missed, with an error in a change of substrate of 0.63 eV, against a bar of 0.40 and 1.31 for predicting no change", "least_change_taken_as_resolved": "0.65 eV"}, "hole barrier": {"bar": "missed, with an error in a change of substrate of 0.80 eV, against a bar of 0.40 and 1.71 for predicting no change", "least_change_taken_as_resolved": "0.8 eV"}}, "failed": {"a barrier's change between two metals on one substrate": "an error of 0.44 eV, against a bar of 0.40 and 0.38 for predicting no change", "work of separation": "an error in a change of 1.04 J/m², against a bar of 0.45 and 0.54 for predicting no change"}}, "known_limit": "Against measurements of liquid metals on crystals with a gap, this method's works of separation did worse than predicting no change. They are those of ideal, clean faces, and can be many times the measured ones, above all on diamond, SiC and nitrides. Our DFT code often warns that a k-mesh, which is shifted off Γ, lacks the crystal's symmetry. For 107 bulk crystals with that warning, the HSE06 gaps were within 0.1 eV of VASP's. Its effect on the slabs is untested.", "warnings": ["Nothing tests how far the two crystals would react in time, or whether this interface could be grown. Other faces, endings or oxygen contents can give very different values."], "caution": "Some of these results are doubtful; see the notes after them.", "substrate": {"formula": "TeO3", "space_group": "R-3c", "lattice_lengths_A": [4.883, 4.883, 13.041], "face": "(11-20)", "cells_in_the_ending": 1, "outer_planes_before_relaxing": "O, O₂ at 0.8 Å, Te₂ at 1.6 Å, O₃ at 2.4 Å (the cut goes through a plane of O₃, and leaves it partly filled, with O)", "on_the_relaxed_bare_face": "each element's outermost atom lies at a depth of 0.0 Å for O and 1.6 Å for Te", "hse06_gap_eV": 3.15, "r2scan_rvv10_gap_without_spin_orbit_coupling_eV": 2.13, "spin_orbit_coupling_included": true, "bare_ionisation_energy_eV": 10.01, "bare_electron_affinity_eV": 6.86}, "film": {"formula": "ZrSi2", "space_group": "Cmcm", "lattice_lengths_A": [3.682, 14.811, 3.664], "face": "(001)", "cells_in_the_ending": 1, "outer_planes_before_relaxing": "ZrSi₂, ZrSi₂ at 1.8 Å", "on_the_relaxed_bare_face": "each element's outermost atom lies at a depth of 0.0 Å for Si and 0.2 Å for Zr", "note": "The lattice lengths are the unstrained crystal's, and the bare levels the strained film's.", "bare_work_function_eV": 4.45}, "fit": "4 cells of ZrSi₂(001) on 3 of TeO₃(11-20), with [310] along [1-102], in 110.3 Å² and 276 atoms; the film is strained by +2.5% and −1.3% in the plane and −0.2% along its normal", "values": {"electron_barrier_eV": -0.27, "hole_barrier_eV": 3.41, "work_of_separation_J_per_m2": 4.72, "shortest_distance_across_A": 1.64, "interface_dipole_eV": -2.15}, "standard_errors": {"electron_barrier_eV": 0.27, "hole_barrier_eV": 0.27, "interface_dipole_eV": 0.27}, "definitions": {"electron_barrier_eV": "The substrate's conduction edge less the Fermi level.", "hole_barrier_eV": "The Fermi level less the substrate's valence edge.", "work_of_separation_J_per_m2": "The energy to part the interface into two relaxed slabs, with the film still strained.", "shortest_distance_across_A": "The shortest distance between an atom of the substrate and one of the film.", "interface_dipole_eV": "How far joining raises the film's levels against the substrate's, from where a common vacuum level puts them.", "standard_errors": "Rough allowances for tied endings, a field in a slab, charge in r²SCAN's bands or a semimetal's gap on the k-mesh. They aren't statistical, and leave out the method's own error."}, "search": ["the learned potential PET-MAD, with D3's dispersion, relaxed 30 placings of 2 pairs of endings, and has a work of separation of 5.02 J/m² for this one", "TeO₃ ends, before relaxing and in one cell of its face, in O, O₂ at 0.8 Å, Te₂ at 1.6 Å, O₃ at 2.4 Å (the cut goes through a plane of O₃, and leaves it partly filled, with O)", "ZrSi₂ ends, before relaxing and in one cell of its face, in ZrSi₂, ZrSi₂ at 1.8 Å"], "other_endings": ["in the same DFT with TeO₃ ending in O₃, Te₂ at 0.9 Å, O₃ at 1.7 Å, O₃ at 2.5 Å, which ranks 0.23 J/m² behind: electron barrier −0.31 eV, hole barrier 3.46 eV, dipole −3.45 eV and work of separation 4.61 J/m², with a bare ionisation energy of 11.35 eV for TeO₃ and Si–O nearest across (its joined cell's furthest atom, of O, moved 2.50 Å; less sure, for charge in r²SCAN's own bands, a negative barrier, states deep in a bare slab's gap, a rearranged joined cell and the start of a reaction or of mixing)"], "bonding": "shortest distance across 1.64 Å (Si–O, the film's atom first); contacts within 1.17 times their covalent radii and 0.7 Å of both atoms' shortest: Si–O 9.1 per nm² at 1.64–1.73 Å, Zr–O 9.1 per nm² at 2.05–2.33 Å", "structure": {"cell_A": [[5.76, 7.096, 0.0], [-9.783, 7.096, 0.0], [0.0, 0.0, 48.0]], "symbols": "O O O Te Te O O O O O O Te Te O O O O O O Te Te O O O O O O Te Te O O O O O O Te Te O O O O O O Te Te O O O O O O Te Te O O O O O O Te Te O O O O O O Te Te O O O O O O Te Te O O O O O O Te Te O O O O O O Te Te O O O O O O Te Te O O O O O O Te Te O O O O O O Te Te O O O O O O Te Te O O O O O O Te Te O O O O O O Te Te O O O O O O Te Te O O O O O O Te Te O O O O O O Te Te O O O O O O Te Te O O O O O O Te Te O O O O O O Te Te O O O Zr Si Si Zr Si Si Zr Si Si Zr Si Si Zr Si Si Zr Si Si Zr Si Si Zr Si Si Zr Si Si Zr Si Si Zr Si Si Zr Si Si Zr Si Si Zr Si Si Zr Si Si Zr Si Si Zr Si Si Zr Si Si Zr Si Si Zr Si Si Zr Si Si Zr Si Si Zr Si Si Zr Si Si Zr Si Si Zr Si Si Zr Si Si Zr Si Si", "substrate_atoms": 192, "positions_from_the_learned_potential_A": [[-1.28, 11.51, 7.3], [-2.78, 11.56, 7.64], [-1.88, 9.0, 8.26], [-1.7, 10.71, 9.04], [-2.02, 7.06, 8.96], [-7.28, 5.3, 9.9], [-3.71, 7.55, 9.72], [0.02, 10.18, 9.74], [-2.7, 10.07, 10.56], [-1.03, 7.65, 10.5], [-4.72, 5.32, 10.68], [0.58, 7.09, 11.41], [-4.89, 3.55, 11.42], [0.71, 8.86, 12.11], [-0.78, 11.15, 12.27], [-8.14, 6.6, 12.26], [-5.56, 6.56, 12.98], [-3.36, 11.18, 13.0], [-1.87, 8.87, 13.15], [-1.72, 10.64, 13.88], [-2.01, 7.1, 13.88], [-1.58, 12.42, 14.57], [-3.63, 7.59, 14.76], [-0.1, 10.15, 14.76], [-2.69, 10.15, 15.44], [-1.04, 7.59, 15.44], [-4.75, 5.32, 15.63], [0.58, 7.1, 16.32], [0.87, 10.64, 16.32], [0.72, 8.87, 17.01], [-0.75, 11.14, 17.2], [-8.16, 6.6, 17.2], [-5.57, 6.6, 17.89], [-3.34, 11.14, 17.89], [-1.87, 8.87, 18.08], [-1.72, 10.64, 18.76], [-2.01, 7.1, 18.76], [-1.58, 12.42, 19.45], [-3.63, 7.59, 19.64], [-0.1, 10.15, 19.64], [-2.69, 10.15, 20.33], [-1.04, 7.59, 20.33], [-4.75, 5.32, 20.52], [0.58, 7.1, 21.2], [0.87, 10.64, 21.2], [0.73, 8.87, 21.96], [-0.74, 11.19, 22.18], [-8.15, 6.54, 22.12], [-5.53, 6.6, 22.86], [-3.4, 11.14, 22.85], [-1.87, 8.88, 23.01], [-1.78, 10.66, 23.69], [-2.01, 7.09, 23.66], [-1.61, 12.43, 24.49], [-3.63, 7.75, 24.59], [-0.17, 9.99, 24.68], [-2.68, 10.2, 25.49], [-1.17, 7.61, 25.41], [-4.8, 5.32, 25.04], [-4.6, 7.06, 26.07], [-4.4, 10.75, 26.11], [-4.63, 8.87, 27.22], [-8.05, 7.24, 28.35], [-5.51, 6.47, 28.82], [3.33, 4.42, 7.3], [1.82, 4.47, 7.64], [-7.06, 9.0, 8.26], [2.9, 3.61, 9.04], [-7.2, 7.06, 8.96], [3.08, 5.3, 9.9], [-8.89, 7.55, 9.72], [-5.16, 10.18, 9.74], [1.9, 2.97, 10.56], [-6.21, 7.65, 10.5], [-4.14, 12.41, 10.68], [-4.6, 7.09, 11.41], [-4.31, 10.65, 11.42], [-4.47, 8.86, 12.11], [-5.96, 11.15, 12.27], [2.23, 6.6, 12.26], [4.8, 6.56, 12.98], [1.24, 4.08, 13.0], [-7.05, 8.87, 13.15], [2.88, 3.55, 13.88], [-7.19, 7.1, 13.88], [3.02, 5.32, 14.57], [-8.81, 7.59, 14.76], [-5.28, 10.15, 14.76], [1.91, 3.05, 15.44], [-6.22, 7.59, 15.44], [-4.17, 12.42, 15.63], [-4.6, 7.1, 16.32], [-4.31, 10.64, 16.32], [-4.46, 8.87, 17.01], [-5.93, 11.14, 17.2], [2.2, 6.6, 17.2], [4.79, 6.6, 17.89], [1.26, 4.05, 17.89], [-7.05, 8.87, 18.08], [2.88, 3.55, 18.76], [-7.19, 7.1, 18.76], [3.02, 5.32, 19.45], [-8.81, 7.59, 19.64], [-5.28, 10.15, 19.64], [1.91, 3.05, 20.33], [-6.22, 7.59, 20.33], [-4.17, 12.42, 20.52], [-4.6, 7.1, 21.2], [-4.31, 10.64, 21.2], [-4.45, 8.87, 21.96], [-5.94, 11.18, 22.15], [2.23, 6.55, 22.07], [4.84, 6.59, 22.84], [1.2, 4.05, 22.88], [-7.05, 8.88, 23.01], [2.85, 3.57, 23.69], [-7.18, 7.09, 23.66], [2.98, 5.35, 24.44], [-8.81, 7.74, 24.55], [-5.36, 9.99, 24.66], [1.98, 3.17, 25.49], [-6.32, 7.54, 25.42], [-4.25, 12.34, 24.96], [-4.03, 13.98, 25.91], [0.32, 3.68, 26.26], [0.24, 1.79, 27.13], [2.33, 6.38, 28.76], [4.78, 7.26, 28.6], [-1.85, 4.42, 7.3], [-3.36, 4.47, 7.64], [-2.46, 1.9, 8.26], [-2.28, 3.61, 9.04], [3.16, 7.06, 8.96], [-2.1, 5.3, 9.9], [1.47, 7.55, 9.72], [-0.56, 3.08, 9.74], [-3.28, 2.97, 10.56], [4.15, 7.65, 10.5], [0.47, 5.32, 10.68], [-4.02, 14.18, 11.41], [0.29, 3.55, 11.42], [0.13, 1.77, 12.11], [-1.36, 4.05, 12.27], [-2.95, 6.6, 12.26], [-0.38, 6.56, 12.98], [-3.94, 4.08, 13.0], [3.31, 8.87, 13.15], [-2.3, 3.55, 13.88], [3.17, 7.1, 13.88], [-2.16, 5.32, 14.57], [1.55, 7.59, 14.76], [-0.68, 3.05, 14.76], [-3.27, 3.05, 15.44], [4.14, 7.59, 15.44], [0.43, 5.32, 15.63], [5.76, 7.1, 16.32], [0.29, 3.55, 16.32], [0.14, 1.77, 17.01], [-1.33, 4.05, 17.2], [-2.98, 6.6, 17.2], [-0.39, 6.6, 17.89], [-3.92, 4.05, 17.89], [3.31, 8.87, 18.08], [-2.3, 3.55, 18.76], [3.17, 7.1, 18.76], [-2.16, 5.32, 19.45], [1.55, 7.59, 19.64], [-0.68, 3.05, 19.64], [-3.27, 3.05, 20.33], [4.14, 7.59, 20.33], [0.43, 5.32, 20.52], [5.76, 7.1, 21.2], [0.29, 3.55, 21.2], [0.16, 1.77, 21.96], [-1.31, 4.12, 22.16], [-2.98, 6.53, 22.14], [-0.35, 6.6, 22.87], [-3.94, 4.0, 22.88], [-2.32, 1.79, 23.01], [-2.27, 3.57, 23.69], [3.19, 7.09, 23.61], [-2.14, 5.34, 24.51], [1.55, 7.79, 24.38], [-0.67, 3.06, 24.76], [-3.19, 3.07, 25.47], [4.05, 7.56, 25.37], [0.55, 5.5, 25.45], [0.62, 7.29, 25.95], [-4.88, 3.73, 26.0], [1.48, 9.11, 28.42], [-2.98, 7.01, 28.51], [-0.28, 6.9, 28.35], [3.05, 8.61, 40.44], [-2.21, 7.35, 40.7], [0.53, 9.86, 40.38], [-1.68, 9.34, 38.79], [-2.4, 3.49, 38.69], [0.94, 8.09, 38.74], [3.03, 8.59, 36.87], [-1.9, 7.37, 36.89], [0.44, 9.84, 36.85], [-1.65, 9.34, 35.06], [-2.44, 3.47, 35.06], [0.94, 8.09, 35.06], [3.05, 8.56, 33.23], [-1.9, 7.4, 33.23], [0.43, 9.85, 33.18], [-1.66, 9.34, 31.27], [-2.55, 3.42, 31.33], [0.96, 8.08, 31.4], [3.12, 8.43, 29.43], [-1.59, 7.4, 29.34], [0.65, 9.88, 29.68], [4.06, 5.06, 40.44], [-1.21, 3.8, 40.7], [1.53, 6.31, 40.38], [-0.67, 5.79, 38.79], [4.37, 7.04, 38.69], [1.95, 4.54, 38.74], [4.04, 5.04, 36.87], [-0.89, 3.82, 36.89], [1.44, 6.29, 36.85], [-0.64, 5.79, 35.06], [4.33, 7.02, 35.06], [1.95, 4.54, 35.06], [4.06, 5.05, 33.23], [-0.96, 3.77, 33.22], [1.45, 6.29, 33.24], [-0.69, 5.72, 31.48], [4.53, 7.05, 31.41], [1.99, 4.48, 31.42], [4.11, 5.26, 29.57], [-1.25, 3.84, 29.43], [0.84, 6.27, 29.44], [-4.72, 8.61, 40.44], [-0.2, 0.25, 40.7], [-7.24, 9.86, 40.38], [0.33, 2.24, 38.79], [-4.41, 10.58, 38.69], [-6.83, 8.09, 38.74], [-4.74, 8.59, 36.87], [0.11, 0.28, 36.89], [-7.34, 9.84, 36.85], [0.36, 2.24, 35.06], [-4.45, 10.57, 35.06], [-6.83, 8.09, 35.06], [-4.74, 8.6, 33.23], [0.12, 0.31, 33.26], [-7.34, 9.86, 33.21], [0.31, 2.28, 31.32], [-4.45, 10.55, 31.33], [-6.83, 8.17, 31.36], [-4.57, 8.53, 29.27], [0.42, 1.17, 28.67], [-7.25, 9.9, 29.68], [-3.71, 5.06, 40.44], [-3.22, 10.89, 40.7], [-6.24, 6.31, 40.38], [-2.69, 12.89, 38.79], [-3.4, 7.04, 38.69], [-5.82, 4.54, 38.74], [-3.73, 5.04, 36.87], [-2.9, 10.92, 36.89], [-6.33, 6.29, 36.85], [-2.66, 12.89, 35.06], [-3.45, 7.02, 35.06], [-5.82, 4.54, 35.06], [-3.71, 5.05, 33.24], [-2.94, 10.86, 33.22], [-6.31, 6.29, 33.26], [-2.66, 12.84, 31.51], [-3.38, 7.09, 31.43], [-5.83, 4.59, 31.53], [-3.76, 5.27, 29.65], [-3.15, 11.07, 29.42], [-7.06, 6.47, 29.4]], "relaxed_positions_A": [[-1.28, 11.51, 7.3], [-2.78, 11.56, 7.64], [-1.88, 9.0, 8.26], [-1.7, 10.71, 9.04], [-2.02, 7.06, 8.96], [-7.28, 5.3, 9.9], [-3.71, 7.55, 9.72], [0.02, 10.18, 9.74], [-2.7, 10.07, 10.56], [-1.03, 7.65, 10.5], [-4.72, 5.32, 10.68], [0.58, 7.09, 11.41], [-4.89, 3.55, 11.42], [0.71, 8.86, 12.11], [-0.78, 11.15, 12.27], [-8.14, 6.6, 12.26], [-5.56, 6.56, 12.98], [-3.36, 11.18, 13.0], [-1.87, 8.87, 13.15], [-1.72, 10.64, 13.88], [-2.01, 7.1, 13.88], [-1.58, 12.42, 14.57], [-3.63, 7.59, 14.76], [-0.1, 10.15, 14.76], [-2.69, 10.15, 15.44], [-1.04, 7.59, 15.44], [-4.75, 5.32, 15.63], [0.58, 7.1, 16.32], [0.87, 10.64, 16.32], [0.72, 8.87, 17.01], [-0.75, 11.14, 17.2], [-8.16, 6.6, 17.2], [-5.57, 6.6, 17.89], [-3.34, 11.14, 17.89], [-1.87, 8.87, 18.08], [-1.72, 10.64, 18.76], [-2.01, 7.1, 18.76], [-1.58, 12.42, 19.45], [-3.63, 7.59, 19.64], [-0.1, 10.15, 19.64], [-2.69, 10.15, 20.33], [-1.04, 7.59, 20.33], [-4.75, 5.32, 20.52], [0.58, 7.1, 21.2], [0.87, 10.64, 21.2], [0.75, 8.86, 21.91], [-0.72, 11.16, 22.13], [-8.16, 6.6, 22.06], [-5.57, 6.62, 22.8], [-3.33, 11.09, 22.8], [-1.89, 8.79, 22.8], [-1.71, 10.61, 23.72], [-2.02, 7.12, 23.57], [-1.69, 12.55, 24.38], [-3.67, 7.69, 24.45], [0.12, 9.71, 26.05], [-2.94, 10.18, 25.93], [-1.17, 7.69, 25.24], [-4.96, 5.18, 25.4], [-4.6, 7.11, 26.0], [-4.62, 10.77, 26.3], [-4.95, 8.9, 27.3], [-8.12, 7.24, 28.38], [-5.56, 6.48, 28.77], [3.33, 4.42, 7.3], [1.82, 4.47, 7.64], [-7.06, 9.0, 8.26], [2.9, 3.61, 9.04], [-7.2, 7.06, 8.96], [3.08, 5.3, 9.9], [-8.89, 7.55, 9.72], [-5.16, 10.18, 9.74], [1.9, 2.97, 10.56], [-6.21, 7.65, 10.5], [-4.14, 12.41, 10.68], [-4.6, 7.09, 11.41], [-4.31, 10.65, 11.42], [-4.47, 8.86, 12.11], [-5.96, 11.15, 12.27], [2.23, 6.6, 12.26], [4.8, 6.56, 12.98], [1.24, 4.08, 13.0], [-7.05, 8.87, 13.15], [2.88, 3.55, 13.88], [-7.19, 7.1, 13.88], [3.02, 5.32, 14.57], [-8.81, 7.59, 14.76], [-5.28, 10.15, 14.76], [1.91, 3.05, 15.44], [-6.22, 7.59, 15.44], [-4.17, 12.42, 15.63], [-4.6, 7.1, 16.32], [-4.31, 10.64, 16.32], [-4.46, 8.87, 17.01], [-5.93, 11.14, 17.2], [2.2, 6.6, 17.2], [4.79, 6.6, 17.89], [1.26, 4.05, 17.89], [-7.05, 8.87, 18.08], [2.88, 3.55, 18.76], [-7.19, 7.1, 18.76], [3.02, 5.32, 19.45], [-8.81, 7.59, 19.64], [-5.28, 10.15, 19.64], [1.91, 3.05, 20.33], [-6.22, 7.59, 20.33], [-4.17, 12.42, 20.52], [-4.6, 7.1, 21.2], [-4.31, 10.64, 21.2], [-4.47, 8.86, 21.9], [-5.92, 11.17, 22.14], [2.23, 6.6, 22.06], [4.81, 6.61, 22.8], [1.25, 4.05, 22.81], [-7.05, 8.91, 22.98], [2.87, 3.58, 23.7], [-7.2, 7.13, 23.62], [2.94, 5.39, 24.38], [-8.83, 7.78, 24.47], [-5.39, 10.05, 24.67], [1.94, 3.23, 25.43], [-6.29, 7.59, 25.32], [-4.3, 12.33, 25.06], [-3.99, 13.99, 25.86], [0.28, 3.79, 26.18], [0.18, 1.83, 27.14], [2.27, 6.35, 28.76], [4.71, 7.14, 28.51], [-1.85, 4.42, 7.3], [-3.36, 4.47, 7.64], [-2.46, 1.9, 8.26], [-2.28, 3.61, 9.04], [3.16, 7.06, 8.96], [-2.1, 5.3, 9.9], [1.47, 7.55, 9.72], [-0.56, 3.08, 9.74], [-3.28, 2.97, 10.56], [4.15, 7.65, 10.5], [0.47, 5.32, 10.68], [-4.02, 14.18, 11.41], [0.29, 3.55, 11.42], [0.13, 1.77, 12.11], [-1.36, 4.05, 12.27], [-2.95, 6.6, 12.26], [-0.38, 6.56, 12.98], [-3.94, 4.08, 13.0], [3.31, 8.87, 13.15], [-2.3, 3.55, 13.88], [3.17, 7.1, 13.88], [-2.16, 5.32, 14.57], [1.55, 7.59, 14.76], [-0.68, 3.05, 14.76], [-3.27, 3.05, 15.44], [4.14, 7.59, 15.44], [0.43, 5.32, 15.63], [5.76, 7.1, 16.32], [0.29, 3.55, 16.32], [0.14, 1.77, 17.01], [-1.33, 4.05, 17.2], [-2.98, 6.6, 17.2], [-0.39, 6.6, 17.89], [-3.92, 4.05, 17.89], [3.31, 8.87, 18.08], [-2.3, 3.55, 18.76], [3.17, 7.1, 18.76], [-2.16, 5.32, 19.45], [1.55, 7.59, 19.64], [-0.68, 3.05, 19.64], [-3.27, 3.05, 20.33], [4.14, 7.59, 20.33], [0.43, 5.32, 20.52], [5.76, 7.1, 21.2], [0.29, 3.55, 21.2], [0.16, 1.78, 21.9], [-1.32, 4.09, 22.12], [-3.02, 6.48, 22.09], [-0.36, 6.57, 22.81], [-3.97, 3.95, 22.9], [-2.31, 1.81, 23.0], [-2.26, 3.58, 23.7], [3.17, 7.13, 23.62], [-2.19, 5.39, 24.42], [1.56, 7.84, 24.38], [-0.6, 3.15, 24.62], [-2.99, 3.12, 25.48], [4.07, 7.57, 25.31], [0.48, 5.61, 25.52], [0.57, 7.49, 25.97], [-4.37, 3.83, 26.58], [1.49, 9.1, 28.45], [-3.05, 7.04, 28.47], [-0.35, 6.98, 28.36], [3.0, 8.59, 40.45], [-2.27, 7.33, 40.7], [0.47, 9.84, 40.38], [-1.74, 9.32, 38.79], [-2.46, 3.47, 38.7], [0.88, 8.06, 38.74], [2.98, 8.57, 36.87], [-1.96, 7.35, 36.89], [0.38, 9.82, 36.85], [-1.71, 9.32, 35.06], [-2.5, 3.45, 35.06], [0.89, 8.07, 35.06], [3.02, 8.55, 33.22], [-1.99, 7.38, 33.22], [0.39, 9.83, 33.16], [-1.69, 9.34, 31.27], [-2.61, 3.41, 31.29], [0.93, 8.05, 31.4], [3.13, 8.35, 29.44], [-1.69, 7.4, 29.33], [0.59, 9.88, 29.66], [4.0, 5.04, 40.45], [-1.26, 3.78, 40.7], [1.48, 6.29, 40.38], [-0.73, 5.77, 38.79], [4.31, 7.01, 38.7], [1.89, 4.52, 38.74], [3.98, 5.02, 36.87], [-0.95, 3.8, 36.89], [1.39, 6.27, 36.85], [-0.7, 5.77, 35.06], [4.27, 7.0, 35.06], [1.89, 4.52, 35.06], [4.02, 5.03, 33.23], [-1.05, 3.75, 33.21], [1.41, 6.28, 33.21], [-0.75, 5.71, 31.47], [4.48, 6.99, 31.4], [1.9, 4.51, 31.42], [4.06, 5.2, 29.52], [-1.3, 3.86, 29.4], [0.78, 6.35, 29.45], [-4.78, 8.59, 40.45], [-0.26, 0.23, 40.7], [-7.3, 9.84, 40.38], [0.28, 2.22, 38.79], [-4.47, 10.56, 38.7], [-6.89, 8.06, 38.74], [-4.8, 8.57, 36.87], [0.06, 0.25, 36.89], [-7.39, 9.82, 36.85], [0.3, 2.22, 35.06], [-4.51, 10.55, 35.06], [-6.89, 8.07, 35.06], [-4.78, 8.58, 33.23], [0.04, 0.28, 33.24], [-7.4, 9.84, 33.19], [0.23, 2.27, 31.29], [-4.5, 10.53, 31.3], [-6.88, 8.14, 31.35], [-4.65, 8.52, 29.3], [0.31, 1.12, 28.64], [-7.37, 9.96, 29.7], [-3.77, 5.04, 40.45], [-3.28, 10.87, 40.7], [-6.29, 6.29, 40.38], [-2.74, 12.87, 38.79], [-3.46, 7.01, 38.7], [-5.88, 4.52, 38.74], [-3.79, 5.02, 36.87], [-2.96, 10.9, 36.89], [-6.39, 6.27, 36.85], [-2.71, 12.87, 35.06], [-3.5, 7.0, 35.06], [-5.88, 4.52, 35.06], [-3.76, 5.03, 33.23], [-3.03, 10.85, 33.22], [-6.36, 6.27, 33.24], [-2.7, 12.82, 31.5], [-3.42, 7.08, 31.42], [-5.88, 4.6, 31.47], [-3.82, 5.26, 29.62], [-3.13, 11.03, 29.44], [-7.08, 6.5, 29.4]], "largest_force_eV_per_A": 0.043}, "notes_on_the_results": {"warnings": ["Alone, the slab of TeO₃ has states deep in its gap, as a face that isn't fully reconstructed does. Its bare levels, the dipole and the work may therefore be far from a real surface's, and so may the line-up where the crystals hardly bond.", "The Fermi level has reached r²SCAN's own conduction band, whose carriers hold it back, so the barriers are less sure. The edges are read just behind the relaxed atoms.", "A negative barrier's size isn't reliable, since the edges were corrected after the charge had settled, and the k-mesh misses the band's extremum. It means that there is little or no barrier, and that the other is about the gap.", "The joined cell has rearranged, moving an atom of O in TeO₃ by 1.9 Å and an atom of Si in ZrSi₂ by 1.3 Å, and another search could end elsewhere.", "The crystals have begun to react or mix, and the values include that. These atoms have lost at least half of their shortest bonds to their own crystal, and are bonded to the other: 7 O of TeO₃ (from Te to Si)."]}, "run_times": ["structure search with the learned potential PET-MAD and D3 (276 atoms): 1,195 s on 16 vCPUs (AMD EPYC).", "r²SCAN+rVV10 potentials and edges of a bulk crystal in our DFT code (8 atoms): 7 s on 16 vCPUs (Intel Xeon).", "HSE06 band edges of a bulk crystal in our DFT code (8 atoms): 11 s on 16 vCPUs (AMD EPYC).", "r²SCAN+rVV10 relaxation of a slab in our DFT code, 5 runs (84 to 276 atoms): 55 to 1,361 s each on 16 vCPUs (AMD EPYC, Intel Xeon).", "r²SCAN+rVV10 single point of a slab in our DFT code, 2 runs (276 atoms): 426 to 496 s each on 60 vCPUs (Intel Xeon).", "r²SCAN+rVV10 single point of a slab in our DFT code, 3 runs (84 to 192 atoms): 49 to 451 s each on 16 vCPUs (AMD EPYC, Intel Xeon)."]}